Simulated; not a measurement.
{"material": "P2₁/c MoO₂(10-1) on C2/c Nb₂O₅(100)", "family": "metals on semiconductors and insulators", "design": {"substrate": "Nb2O5", "film": "MoO2", "fit": 1}, "method": "One abrupt interface between two stoichiometric slabs in vacuum, at 0 K, with the film strained to the substrate. Indices are on the axes of each space group's standard setting. Each crystal was relaxed beforehand in r²SCAN+rVV10 in VASP. The learned potential PET-MAD ranked its faces and endings, and with D3 chose the arrangement, and but for magnetic metals and some other magnets set the film's thinning and inner displacements and each slab's far face, which DFT holds as they are. r²SCAN+rVV10 in our DFT code (PAW, 480 eV, dipole correction) relaxed up to 6 Å on each side of the interface, and the same atoms of each slab alone, for up to three pairs of endings. The values are those of the pair with the highest work of separation less the cost of its two cuts, which is the potential's less what the bare slabs gain in DFT. Band edges are those of the unstrained bulk crystals in HSE06, plus any spin–orbit shift from r²SCAN in VASP, lined up by the atoms' potentials in each slab's middle, and followed to the interface along any field there.", "check_against_measurements": {"summary": "The barriers were compared with published measurements on 249 pairs, whatever face was measured and with a pair's two barriers related by its measured gap, and were 0.45 eV off for electrons and 0.53 for holes (root mean square), with the largest misses on wide gaps. Their differences between two substrates under one metal beat predicting none, though for electrons only narrowly without the gaps of over 5 eV, but those between two metals on one substrate didn't: they were 0.44 eV off against 0.38, though 70% of those measured at 0.2 eV or more had the right sign. The works were compared with those of 62 pairs, mostly from liquid drops on ceramics or glass and then raised by 28% (the median by which the solid metals' calculated surface energies exceed their liquids' measured surface tensions), and were 0.76 J/m² too high on average, most of all on nitrides, SiC and diamond, and their differences were worse than predicting none (1.04 against 0.54 J/m²). The dipole is unchecked. Where two metals' barriers were calculated to differ by 0.65 eV or more, the measured difference was typically a third of that, so a ranking of metals is the calculation's, and may not hold in real contacts. The 25 electron barriers that were calculated at 0.6 eV or less, with 1.5 eV or more for holes, were 0.5 eV too low on average. About a fifth of the library was added after this comparison: most of its magnets, ordered alloys and semimetals, every crystal of over 24 atoms, and those with Pr, Nd or a noble gas. Eleven electron barriers with those metals, seven of them Cr's, were then 0.77 eV off, or 0.43 without Cr on BN, which was 2.2 eV too low. Three more were stopped unfinished.", "properties": {"electron barrier": {"bar": "missed, with an error in a change of substrate of 0.63 eV, against a bar of 0.40 and 1.31 for predicting no change", "least_change_taken_as_resolved": "0.65 eV"}, "hole barrier": {"bar": "missed, with an error in a change of substrate of 0.80 eV, against a bar of 0.40 and 1.71 for predicting no change", "least_change_taken_as_resolved": "0.8 eV"}}, "failed": {"a barrier's change between two metals on one substrate": "an error of 0.44 eV, against a bar of 0.40 and 0.38 for predicting no change", "work of separation": "an error in a change of 1.04 J/m², against a bar of 0.45 and 0.54 for predicting no change"}}, "known_limit": "Against measurements of liquid metals on crystals with a gap, this method's works of separation did worse than predicting no change. They are those of ideal, clean faces, and can be many times the measured ones, above all on diamond, SiC and nitrides. Our DFT code often warns that a k-mesh, which is shifted off Γ, lacks the crystal's symmetry. For 107 bulk crystals with that warning, the HSE06 gaps were within 0.1 eV of VASP's. Its effect on the slabs is untested.", "warnings": ["MoO₂ is taken to have no magnetic order, and so has no spin here, whether or not r²SCAN would give it a moment.", "Nothing tests how far the two crystals would react in time, or whether this interface could be grown. Other faces, endings or oxygen contents can give very different values."], "caution": "Some of these results are doubtful; see the notes after them.", "substrate": {"formula": "Nb2O5", "space_group": "C2/c", "lattice_lengths_A": [12.77, 4.868, 5.545], "face": "(100)", "cells_in_the_ending": 1, "outer_planes_before_relaxing": "O₂, Nb₂ at 0.8 Å, O₂ at 1.2 Å, O₂ at 2.5 Å", "on_the_relaxed_bare_face": "each element's outermost atom lies at a depth of 0.0 Å for O and 0.8 Å for Nb", "hse06_gap_eV": 4.11, "r2scan_rvv10_gap_without_spin_orbit_coupling_eV": 3.09, "spin_orbit_coupling_included": true, "bare_ionisation_energy_eV": 8.82, "bare_electron_affinity_eV": 4.71}, "film": {"formula": "MoO2", "space_group": "P2_1/c", "lattice_lengths_A": [5.534, 4.865, 5.636], "face": "(10-1)", "cells_in_the_ending": 1, "outer_planes_before_relaxing": "O₂, Mo₂ at 1.1 Å, O₂ at 2.2 Å, O₂ at 2.5 Å (the cut goes through a plane of O₃, and leaves it partly filled, with O₂)", "on_the_relaxed_bare_face": "each element's outermost atom lies at a depth of 0.0 Å for O and 1.2 Å for Mo", "note": "The lattice lengths are the unstrained crystal's, and the bare levels the strained film's.", "bare_work_function_eV": 4.83}, "fit": "1 cell of MoO₂(10-1) on 1 of Nb₂O₅(100), with [010] along [010], in 27.0 Å² and 72 atoms; the film is strained by +0.1% and −0.4% in the plane and +0.2% along its normal", "values": {"electron_barrier_eV": 1.07, "hole_barrier_eV": 3.04, "work_of_separation_J_per_m2": 2.64, "shortest_distance_across_A": 2.0, "interface_dipole_eV": -0.95}, "standard_errors": {}, "definitions": {"electron_barrier_eV": "The substrate's conduction edge less the Fermi level.", "hole_barrier_eV": "The Fermi level less the substrate's valence edge.", "work_of_separation_J_per_m2": "The energy to part the interface into two relaxed slabs, with the film still strained.", "shortest_distance_across_A": "The shortest distance between an atom of the substrate and one of the film.", "interface_dipole_eV": "How far joining raises the film's levels against the substrate's, from where a common vacuum level puts them."}, "search": ["the learned potential PET-MAD, with D3's dispersion, relaxed 32 placings, and has a work of separation of 2.23 J/m² for this one", "Nb₂O₅ ends, before relaxing and in one cell of its face, in O₂, Nb₂ at 0.8 Å, O₂ at 1.2 Å, O₂ at 2.5 Å", "MoO₂ ends, before relaxing and in one cell of its face, in O₂, Mo₂ at 1.1 Å, O₂ at 2.2 Å, O₂ at 2.5 Å (the cut goes through a plane of O₃, and leaves it partly filled, with O₂)"], "other_endings": [], "bonding": "shortest distance across 2.00 Å (Mo–O, the film's atom first); contacts within 1.17 times their covalent radii and 0.7 Å of both atoms' shortest: Mo–O 7.4 per nm² at 2.00–2.08 Å, O–Nb 7.4 per nm² at 2.05–2.08 Å", "structure": {"cell_A": [[4.868, 0.0, 0.0], [0.0, 5.545, 0.0], [0.0, 0.0, 44.8]], "symbols": "O O Nb Nb O O O O O O Nb Nb O O O O Nb Nb O O O O O O Nb Nb O O O O Nb Nb O O O O O O Nb Nb O O O O Mo Mo O O O O Mo Mo O O O O Mo Mo O O O O Mo Mo O O O O Mo Mo O O", "substrate_atoms": 42, "positions_from_the_learned_potential_A": [[0.14, 5.12, 7.2], [4.73, 2.35, 7.19], [1.08, 3.54, 7.99], [3.78, 0.77, 7.99], [2.33, 2.12, 7.98], [2.54, 4.9, 7.98], [4.35, 0.87, 9.79], [0.51, 3.64, 9.79], [2.71, 2.78, 11.12], [2.15, 0.01, 11.12], [3.68, 1.32, 11.52], [1.18, 4.09, 11.52], [4.52, 4.97, 12.33], [0.35, 2.2, 12.33], [2.79, 1.14, 13.42], [2.08, 3.91, 13.42], [3.61, 4.81, 14.24], [1.26, 2.03, 14.24], [4.59, 3.34, 14.62], [0.28, 0.57, 14.62], [1.95, 2.5, 15.96], [2.92, 5.27, 15.96], [0.28, 4.43, 17.3], [4.59, 1.66, 17.3], [1.26, 2.97, 17.68], [3.61, 0.19, 17.68], [2.08, 1.09, 18.49], [2.79, 3.86, 18.49], [0.35, 2.79, 19.6], [4.52, 0.03, 19.6], [1.18, 0.91, 20.41], [3.68, 3.68, 20.36], [2.16, 5.0, 20.78], [2.72, 2.23, 20.79], [4.45, 4.14, 22.1], [0.5, 1.37, 22.18], [2.52, 0.24, 23.41], [2.35, 3.06, 23.48], [3.71, 4.46, 23.79], [1.26, 1.64, 23.9], [4.8, 2.86, 24.82], [4.86, 0.17, 24.88], [3.85, 1.73, 37.61], [4.3, 4.41, 37.33], [3.79, 0.38, 36.28], [3.83, 2.97, 36.15], [2.68, 4.45, 35.41], [2.63, 1.64, 35.26], [0.26, 0.3, 34.99], [0.33, 2.99, 34.87], [1.35, 4.56, 33.87], [1.29, 1.49, 33.75], [2.31, 3.05, 32.89], [2.42, 0.2, 32.74], [4.83, 4.41, 32.55], [4.74, 1.57, 32.4], [3.73, 3.14, 31.49], [3.81, 0.06, 31.33], [2.77, 1.63, 30.49], [2.66, 4.33, 30.33], [0.23, 2.99, 30.08], [0.34, 0.15, 29.94], [1.39, 1.71, 29.08], [1.31, 4.18, 28.92], [2.4, 0.2, 28.09], [2.51, 2.91, 27.97], [0.06, 1.55, 27.59], [4.84, 4.28, 27.46], [3.72, 0.29, 26.64], [3.78, 2.73, 26.53], [2.85, 4.31, 25.71], [2.49, 1.51, 25.67]], "relaxed_positions_A": [[0.14, 5.12, 7.2], [4.73, 2.35, 7.19], [1.08, 3.54, 7.99], [3.78, 0.77, 7.99], [2.33, 2.12, 7.98], [2.54, 4.9, 7.98], [4.35, 0.87, 9.79], [0.51, 3.64, 9.79], [2.71, 2.78, 11.12], [2.15, 0.01, 11.12], [3.68, 1.32, 11.52], [1.18, 4.09, 11.52], [4.52, 4.97, 12.33], [0.35, 2.2, 12.33], [2.79, 1.14, 13.42], [2.08, 3.91, 13.42], [3.61, 4.81, 14.24], [1.26, 2.03, 14.24], [4.59, 3.34, 14.62], [0.28, 0.57, 14.62], [1.95, 2.5, 15.96], [2.92, 5.27, 15.96], [0.28, 4.43, 17.3], [4.59, 1.66, 17.3], [1.26, 2.97, 17.68], [3.61, 0.19, 17.68], [2.08, 1.09, 18.49], [2.79, 3.86, 18.49], [0.35, 2.79, 19.59], [4.52, 0.03, 19.59], [1.16, 0.93, 20.44], [3.69, 3.69, 20.38], [2.17, 5.01, 20.78], [2.71, 2.24, 20.79], [4.47, 4.14, 22.09], [0.49, 1.36, 22.18], [2.49, 0.23, 23.37], [2.33, 3.07, 23.43], [3.69, 4.48, 23.79], [1.27, 1.68, 23.93], [4.78, 2.87, 24.79], [4.82, 0.2, 24.86], [3.84, 1.78, 37.59], [4.29, 4.45, 37.31], [3.77, 0.43, 36.25], [3.82, 3.02, 36.13], [2.67, 4.49, 35.39], [2.62, 1.69, 35.24], [0.25, 0.34, 34.97], [0.32, 3.03, 34.85], [1.33, 4.61, 33.85], [1.28, 1.53, 33.73], [2.3, 3.09, 32.87], [2.41, 0.25, 32.72], [4.82, 4.46, 32.53], [4.73, 1.62, 32.38], [3.72, 3.19, 31.47], [3.79, 0.1, 31.31], [2.76, 1.67, 30.45], [2.65, 4.37, 30.3], [0.22, 3.03, 30.07], [0.33, 0.18, 29.93], [1.36, 1.75, 29.04], [1.29, 4.21, 28.89], [2.38, 0.24, 28.06], [2.49, 2.94, 27.94], [0.05, 1.58, 27.58], [4.81, 4.3, 27.44], [3.7, 0.33, 26.61], [3.76, 2.76, 26.51], [2.8, 4.34, 25.67], [2.43, 1.52, 25.61]], "largest_force_eV_per_A": 0.042}, "notes_on_the_results": {"warnings": ["Alone, the slab of Nb₂O₅ has states deep in its gap, as a face that isn't fully reconstructed does. Its bare levels, the dipole and the work may therefore be far from a real surface's, and so may the line-up where the crystals hardly bond.", "Alone, the slab of MoO₂ has rearranged, moving an atom of O by 1.2 Å. Its bare levels are that slab's, and the work is measured against it."]}, "run_times": ["structure search with the learned potential PET-MAD and D3 (72 atoms): 157 s on 16 vCPUs (AMD EPYC).", "r²SCAN+rVV10 potentials and edges of a bulk crystal in our DFT code (14 atoms): 8 s on 16 vCPUs (Intel Xeon).", "HSE06 band edges of a bulk crystal in our DFT code (14 atoms): 19 s on 16 vCPUs (Intel Xeon).", "r²SCAN+rVV10 relaxation of a slab in our DFT code, 3 runs (30 to 72 atoms): 125 to 489 s each on 16 vCPUs (Intel Xeon).", "r²SCAN+rVV10 single point of a slab in our DFT code, 3 runs (30 to 72 atoms): 32 to 239 s each on 16 vCPUs (Intel Xeon)."]}